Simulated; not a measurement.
{"material": "P6₃/mmc Zr(10-11) on P6₃/mmc InGaO₃(10-10)", "family": "metals on semiconductors and insulators", "design": {"substrate": "InGaO3", "film": "Zr", "fit": 1}, "method": "One abrupt interface between two stoichiometric slabs in vacuum, at 0 K, with the film strained to the substrate. Indices are on the axes of each space group's standard setting. Each crystal was relaxed beforehand in r²SCAN+rVV10 in VASP. The learned potential PET-MAD ranked its faces and endings, and with D3 chose the arrangement, and but for magnetic metals and some other magnets set the film's thinning and inner displacements and each slab's far face, which DFT holds as they are. r²SCAN+rVV10 in our DFT code (PAW, 480 eV, dipole correction) relaxed up to 6 Å on each side of the interface, and the same atoms of each slab alone, for up to three pairs of endings. The values are those of the pair with the highest work of separation less the cost of its two cuts, which is the potential's less what the bare slabs gain in DFT. Band edges are those of the unstrained bulk crystals in HSE06, plus any spin–orbit shift from r²SCAN in VASP, lined up by the atoms' potentials in each slab's middle, and followed to the interface along any field there.", "check_against_measurements": {"summary": "The barriers were compared with published measurements on 249 pairs, whatever face was measured and with a pair's two barriers related by its measured gap, and were 0.45 eV off for electrons and 0.53 for holes (root mean square), with the largest misses on wide gaps. Their differences between two substrates under one metal beat predicting none, though for electrons only narrowly without the gaps of over 5 eV, but those between two metals on one substrate didn't: they were 0.44 eV off against 0.38, though 70% of those measured at 0.2 eV or more had the right sign. The works were compared with those of 62 pairs, mostly from liquid drops on ceramics or glass and then raised by 28% (the median by which the solid metals' calculated surface energies exceed their liquids' measured surface tensions), and were 0.76 J/m² too high on average, most of all on nitrides, SiC and diamond, and their differences were worse than predicting none (1.04 against 0.54 J/m²). The dipole is unchecked. Where two metals' barriers were calculated to differ by 0.65 eV or more, the measured difference was typically a third of that, so a ranking of metals is the calculation's, and may not hold in real contacts. The 25 electron barriers that were calculated at 0.6 eV or less, with 1.5 eV or more for holes, were 0.5 eV too low on average. About a fifth of the library was added after this comparison: most of its magnets, ordered alloys and semimetals, every crystal of over 24 atoms, and those with Pr, Nd or a noble gas. Eleven electron barriers with those metals, seven of them Cr's, were then 0.77 eV off, or 0.43 without Cr on BN, which was 2.2 eV too low. Three more were stopped unfinished.", "properties": {"electron barrier": {"bar": "missed, with an error in a change of substrate of 0.63 eV, against a bar of 0.40 and 1.31 for predicting no change", "least_change_taken_as_resolved": "0.65 eV"}, "hole barrier": {"bar": "missed, with an error in a change of substrate of 0.80 eV, against a bar of 0.40 and 1.71 for predicting no change", "least_change_taken_as_resolved": "0.8 eV"}}, "failed": {"a barrier's change between two metals on one substrate": "an error of 0.44 eV, against a bar of 0.40 and 0.38 for predicting no change", "work of separation": "an error in a change of 1.04 J/m², against a bar of 0.45 and 0.54 for predicting no change"}}, "known_limit": "Against measurements of liquid metals on crystals with a gap, this method's works of separation did worse than predicting no change. They are those of ideal, clean faces, and can be many times the measured ones, above all on diamond, SiC and nitrides.", "warnings": ["Nothing tests how far the two crystals would react in time, or whether this interface could be grown. Other faces, endings or oxygen contents can give very different values."], "caution": "Some of these results are doubtful; see the notes after them.", "substrate": {"formula": "InGaO3", "space_group": "P6_3/mmc", "lattice_lengths_A": [3.322, 3.322, 12.027], "face": "(10-10)", "cells_in_the_ending": 1, "outer_planes_before_relaxing": "GaO₂, In₂O₂ at 1.0 Å, GaO₂ at 1.9 Å, GaO₂ at 2.9 Å", "on_the_relaxed_bare_face": "each element's outermost atom lies at a depth of 0.0 Å for O, 0.3 Å for Ga and 1.0 Å for In", "hse06_gap_eV": 3.3, "r2scan_rvv10_gap_without_spin_orbit_coupling_eV": 2.19, "spin_orbit_coupling_included": true, "bare_ionisation_energy_eV": 7.45, "bare_electron_affinity_eV": 4.15}, "film": {"formula": "Zr", "space_group": "P6_3/mmc", "lattice_lengths_A": [3.236, 3.236, 5.14], "face": "(10-11)", "cells_in_the_ending": 1, "outer_planes_before_relaxing": "Zr, Zr at 0.4 Å, Zr at 2.5 Å, Zr at 2.9 Å", "note": "The lattice lengths are the unstrained crystal's, and the bare levels the strained film's.", "bare_work_function_eV": 3.71}, "fit": "2 cells of Zr(10-11) on 1 of InGaO₃(10-10), with [1-210] along [1-210], in 39.9 Å² and 90 atoms; the film is strained by +2.7% and +2.6% in the plane and −2.5% along its normal", "values": {"electron_barrier_eV": -0.04, "hole_barrier_eV": 3.33, "work_of_separation_J_per_m2": 3.18, "shortest_distance_across_A": 2.02, "interface_dipole_eV": -0.41}, "standard_errors": {"electron_barrier_eV": 0.2, "hole_barrier_eV": 0.2, "interface_dipole_eV": 0.2}, "definitions": {"electron_barrier_eV": "The substrate's conduction edge less the Fermi level.", "hole_barrier_eV": "The Fermi level less the substrate's valence edge.", "work_of_separation_J_per_m2": "The energy to part the interface into two relaxed slabs, with the film still strained.", "shortest_distance_across_A": "The shortest distance between an atom of the substrate and one of the film.", "interface_dipole_eV": "How far joining raises the film's levels against the substrate's, from where a common vacuum level puts them.", "standard_errors": "Rough allowances for tied endings, a field in a slab, charge in r²SCAN's bands or a semimetal's gap on the k-mesh. They aren't statistical, and leave out the method's own error."}, "search": ["the learned potential PET-MAD, with D3's dispersion, relaxed 32 placings, and has a work of separation of 3.29 J/m² for this one", "InGaO₃ ends, before relaxing and in one cell of its face, in GaO₂, In₂O₂ at 1.0 Å, GaO₂ at 1.9 Å, GaO₂ at 2.9 Å", "Zr ends, before relaxing and in one cell of its face, in Zr, Zr at 0.4 Å, Zr at 2.5 Å, Zr at 2.9 Å"], "other_endings": [], "bonding": "shortest distance across 2.02 Å (Zr–O, the film's atom first); contacts within 1.17 times their covalent radii and 0.7 Å of both atoms' shortest: Zr–O 12.5 per nm² at 2.02–2.09 Å", "structure": {"cell_A": [[3.322, 0.0, 0.0], [0.0, 12.027, 0.0], [0.0, 0.0, 44.8]], "symbols": "Ga O O In In O O Ga O O Ga O O In In O O Ga O O Ga O O In In O O Ga O O Ga O O In In O O Ga O O Ga O O In In O O Ga O O Ga O O In In O O Ga O O Ga O O In In O O Ga O O Zr Zr Zr Zr Zr Zr Zr Zr Zr Zr Zr Zr Zr Zr Zr Zr Zr Zr Zr Zr", "substrate_atoms": 70, "positions_from_the_learned_potential_A": [[1.66, 3.0, 7.24], [1.66, 1.18, 6.9], [1.67, 4.82, 6.89], [0.0, 0.19, 7.94], [0.0, 5.81, 7.94], [3.32, 9.02, 8.03], [0.0, 3.01, 8.13], [1.66, 9.02, 8.79], [1.66, 11.14, 8.77], [1.66, 6.9, 8.76], [0.0, 3.01, 10.02], [0.0, 1.07, 9.94], [0.0, 4.95, 9.94], [1.66, 11.98, 10.81], [1.66, 6.06, 10.81], [1.66, 9.02, 10.76], [1.66, 3.01, 10.88], [3.32, 9.02, 11.74], [0.0, 10.97, 11.77], [0.0, 7.07, 11.77], [1.66, 3.01, 12.74], [1.66, 1.05, 12.74], [1.66, 4.96, 12.74], [0.0, 0.0, 13.7], [0.0, 6.01, 13.7], [0.0, 9.02, 13.7], [0.0, 3.01, 13.7], [1.66, 9.02, 14.66], [1.66, 10.98, 14.66], [1.66, 7.07, 14.66], [0.0, 3.01, 15.62], [0.0, 1.05, 15.62], [0.0, 4.96, 15.62], [1.66, 0.0, 16.58], [1.66, 6.01, 16.58], [1.66, 9.02, 16.58], [1.66, 3.01, 16.58], [3.32, 9.02, 17.53], [3.32, 10.98, 17.53], [3.32, 7.07, 17.53], [1.66, 3.01, 18.49], [1.66, 1.05, 18.49], [1.66, 4.96, 18.49], [0.0, 0.0, 19.45], [0.0, 6.01, 19.45], [0.0, 9.02, 19.45], [0.0, 3.01, 19.45], [1.66, 9.02, 20.41], [1.66, 10.98, 20.41], [1.66, 7.07, 20.41], [3.32, 3.01, 21.32], [3.32, 1.02, 21.39], [3.32, 5.0, 21.39], [1.66, 11.96, 22.3], [1.66, 6.08, 22.32], [1.66, 9.02, 22.38], [1.66, 3.04, 22.24], [3.32, 9.02, 23.37], [3.32, 11.0, 23.41], [3.32, 7.03, 23.42], [1.66, 3.02, 24.11], [1.66, 1.13, 24.1], [1.66, 4.91, 24.18], [3.32, 0.28, 25.2], [0.0, 5.78, 25.24], [0.0, 9.01, 25.3], [3.32, 3.0, 25.16], [1.66, 8.76, 26.35], [0.0, 10.98, 27.54], [1.66, 6.83, 26.27], [1.68, 8.99, 37.91], [1.66, 5.62, 37.43], [0.03, 7.71, 35.69], [0.01, 4.39, 35.16], [1.67, 6.28, 33.25], [0.01, 9.03, 32.8], [0.02, 4.82, 30.75], [1.68, 7.46, 30.6], [0.0, 9.36, 28.74], [1.67, 5.69, 28.02], [0.02, 2.98, 37.91], [0.0, 11.63, 37.43], [1.69, 1.69, 35.69], [1.67, 10.4, 35.16], [0.01, 0.27, 33.25], [1.67, 3.02, 32.8], [1.66, 11.07, 30.93], [3.32, 1.79, 30.25], [3.32, 3.05, 27.22], [1.66, 0.09, 27.97]], "relaxed_positions_A": [[1.66, 3.0, 7.24], [1.66, 1.18, 6.9], [1.67, 4.82, 6.89], [0.0, 0.19, 7.94], [0.0, 5.81, 7.94], [3.32, 9.02, 8.03], [0.0, 3.01, 8.13], [1.66, 9.02, 8.79], [1.66, 11.14, 8.77], [1.66, 6.9, 8.76], [0.0, 3.01, 10.02], [0.0, 1.07, 9.94], [0.0, 4.95, 9.94], [1.66, 11.98, 10.81], [1.66, 6.06, 10.81], [1.66, 9.02, 10.76], [1.66, 3.01, 10.88], [3.32, 9.02, 11.74], [0.0, 10.97, 11.77], [0.0, 7.07, 11.77], [1.66, 3.01, 12.74], [1.66, 1.05, 12.74], [1.66, 4.96, 12.74], [0.0, 0.0, 13.7], [0.0, 6.01, 13.7], [0.0, 9.02, 13.7], [0.0, 3.01, 13.7], [1.66, 9.02, 14.66], [1.66, 10.98, 14.66], [1.66, 7.07, 14.66], [0.0, 3.01, 15.62], [0.0, 1.05, 15.62], [0.0, 4.96, 15.62], [1.66, 0.0, 16.58], [1.66, 6.01, 16.58], [1.66, 9.02, 16.58], [1.66, 3.01, 16.58], [3.32, 9.02, 17.53], [3.32, 10.98, 17.53], [3.32, 7.07, 17.53], [1.66, 3.01, 18.49], [1.66, 1.05, 18.49], [1.66, 4.96, 18.49], [0.0, 0.0, 19.45], [0.0, 6.01, 19.45], [0.0, 9.02, 19.45], [0.0, 3.01, 19.45], [1.66, 9.02, 20.41], [1.66, 10.98, 20.41], [1.66, 7.07, 20.41], [3.32, 3.02, 21.33], [3.32, 1.03, 21.37], [3.32, 5.0, 21.38], [1.66, 11.97, 22.31], [1.66, 6.08, 22.33], [1.66, 9.01, 22.36], [1.66, 3.04, 22.23], [3.32, 9.01, 23.37], [3.32, 11.0, 23.39], [3.32, 7.03, 23.41], [1.66, 3.03, 24.13], [1.66, 1.14, 24.08], [1.66, 4.91, 24.16], [3.32, 0.29, 25.21], [0.0, 5.75, 25.27], [0.0, 9.0, 25.29], [3.32, 3.0, 25.19], [1.67, 8.75, 26.34], [0.01, 10.97, 27.51], [1.66, 6.82, 26.28], [1.68, 8.94, 37.96], [1.66, 5.57, 37.48], [0.03, 7.66, 35.74], [0.01, 4.34, 35.21], [1.67, 6.23, 33.3], [0.01, 8.98, 32.85], [0.01, 4.79, 30.82], [1.67, 7.45, 30.63], [0.01, 9.38, 28.74], [1.66, 5.67, 28.03], [0.02, 2.93, 37.96], [0.0, 11.58, 37.48], [1.69, 1.65, 35.74], [1.67, 10.35, 35.21], [0.01, 0.22, 33.3], [1.67, 2.97, 32.85], [1.67, 11.02, 30.95], [3.33, 1.7, 30.33], [3.32, 3.09, 27.25], [1.67, 0.05, 28.0]], "largest_force_eV_per_A": 0.063}, "notes_on_the_results": {"warnings": ["The Fermi level has reached r²SCAN's own conduction band, whose carriers hold it back, so the barriers are less sure. The edges are read just behind the relaxed atoms.", "A negative barrier's size isn't reliable, since the edges were corrected after the charge had settled, and the k-mesh misses the band's extremum. It means that there is little or no barrier, and that the other is about the gap.", "The joined cell has rearranged, moving an atom of O in InGaO₃ by 2.1 Å and an atom of Zr in Zr by 2.1 Å, and another search could end elsewhere.", "The crystals have begun to react or mix, and the values include that. These atoms have lost at least half of their shortest bonds to their own crystal, and are bonded to the other: 1 O of InGaO₃ (from In to Zr)."]}, "run_times": ["structure search with the learned potential PET-MAD and D3 (90 atoms): 375 s on 16 vCPUs (AMD EPYC).", "r²SCAN+rVV10 potentials and edges of a bulk crystal in our DFT code (10 atoms): 6 s on 16 vCPUs (AMD EPYC).", "HSE06 band edges of a bulk crystal in our DFT code (10 atoms): 8 s on 16 vCPUs (AMD EPYC).", "r²SCAN+rVV10 relaxation of a slab in our DFT code, 3 runs (20 to 90 atoms): 53 to 148 s each on 16 vCPUs (AMD EPYC, Intel Xeon).", "r²SCAN+rVV10 single point of a slab in our DFT code, 3 runs (20 to 90 atoms): 39 to 276 s each on 16 vCPUs (AMD EPYC, Intel Xeon)."]}